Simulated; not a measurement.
{"reaction": "SiBr4 + SiH3 → SiBr3 + SiH3Br", "what": "Abstraction in the gas: SiH3 takes Br from Si.", "about": "One reaction of two uncharged molecules in the gas. The first is a precursor for atomic layer or chemical vapour deposition, a fragment of one or the product of its earlier exchanges, and the other a co-reactant, etchant, by-product or radical that it may meet. Such reactions run where doses overlap, and are only analogues of those on a surface. The reaction was listed by rule, so the same pair may react faster in another way, and its molecules may never have been made. Each is taken as a monomer, though some, such as BH3 and many of Al's, dimerise. Formulas show which atoms are joined, and no multiple bonds.", "method": {"program": "PySCF 2.15.1, in Gaussian basis sets with density fitting. Elements beyond Kr have scalar-relativistic core potentials, and lighter ones no relativity.", "search": "The learned potential OrbMol-v2 searched each molecule's shapes, conformers and spins. It sought the path from random guesses with the bonds half made, and by drawing the free molecules together, and followed each saddle down on both sides. Isomers of one complex are taken to interconvert freely.", "structures": "The lowest few forms of each molecule and the lowest path's saddles were relaxed in ωB97X-D3(BJ), in def2-TZVP with def2-SVP on C and H. So were that path's intermediates, and the reactants' complex and the deepest one where the potential binds them by over 34 kJ/mol, in one whole spin. That functional also gave the harmonic vibrations (by finite differences), the dipoles, the Mayer bond orders and the Hirshfeld charges, whose free atoms are spherical, spin-restricted Hartree–Fock ones.", "energies": "Single points on those structures in def2-TZVPD, with no counterpoise correction. ωB97M-V is the main method, and each molecule has the spin that is lowest in it. Open shells are unrestricted, and so is a singlet saddle, pair's complex or molecule with a partly filled d shell, where ωB97X-D3(BJ) finds that lower. Those states were tested for stability only in that functional, from which the others start. The d⁰ molecules of Cr, Ru and Os were tested too, unless a doubt says otherwise, but are taken as open shells only where all four functionals prefer that by 8 kJ/mol or more, since exact exchange favours it. Other singlet molecules are restricted and untested. r²SCAN has no exact exchange, and usually puts barriers too low. Spin–orbit coupling is left out, but for the levels of free O, OH and halogen atoms, which are from separate first-order PBE0 runs in our DFT code.", "CCSD(T)": "On restricted Hartree–Fock orbitals with a frozen core, in def2-TZVPP, plus MP2's change on going to def2-QZVPP. It isn't extrapolated to a complete basis. Transition metals' outer s and p shells, and the d shells of Ga to Br and In to I, are correlated in these valence bases with no counterpoise correction, which overbinds their saddles and complexes (by up to 26 kJ/mol, or 39%, in a few tests in MP2).", "thermal_terms": "Ideal gases at 1 bar, of rigid rotors with unscaled harmonic vibrations, each in one conformer. The entropy of modes under about 100 cm⁻¹ is damped by Grimme's formula. All the methods share these terms.", "rates": "Transition-state theory from the free reactants over each saddle, with Eckart's tunnelling. That is in series with their meeting, as hard spheres 5 Å across, and with the products' parting, by detailed balance with such a meeting (or for a single product, with its falling apart at kT/h). They're forward rates, in the limit of high pressure, with any complex in a steady state. An error of 10 kJ/mol changes one eightfold at 300 °C. The shared entropies' error can be tenfold too, and isn't in the spread."}, "known_errors": ["Against measurements on small molecules, ωB97M-V missed three of our five marks. Its reaction enthalpies are off by 7 kJ/mol on average (8%) in 27 cases with no transition metal, which passed, and by 20 (24%) in 14 with one, which missed. Its 16 rates of abstraction are off threefold on average, which passed. Its 12 other rates are off twentyfold, and their changes between like cases by 106%, which missed. The worst are its only two of transition metals: Ti(NMe2)4 with NH3 is ten million times too slow, for no known reason, and Fe(CO)4 with H2, which changes spin, 20,000 times too fast. Its 20 activation energies are off by 7 kJ/mol (42%), which missed. In that order CCSD(T), which lacks that Ti case, is off by 6%, 16%, elevenfold, eightfold and 21%. Four more cases have no calculated rate. Nearly all the rates are of silanes and germanes, and none is of Mo, W, Ru, Rh or Ir, nor of an exchange between centres, a silylation, an addition to an oxo or a transfer of O.", "In 47 random cases with a rate, most of them small, a separate search from other random starts gave one over ten times higher in 1 (2%), by 300,000 times, and over ten times lower in 2.", "DFT refines only the potential's lowest saddle for a stage, unless that fails. "], "molecules": {"SiBr4": {"spin": "singlet", "reacting_bonds": ["Si–Br 2.18 Å, order 1.26"], "charges_e": ["Si +0.25"], "dipole_D": 0.01, "symmetry_number": 12}, "SiH3": {"spin": "doublet", "dipole_D": 0.01, "symmetry_number": 3}, "SiBr3": {"spin": "doublet", "dipole_D": 0.45, "symmetry_number": 3}, "SiH3Br": {"spin": "singlet", "reacting_bonds": ["Si–Br 2.21 Å, order 1.13"], "charges_e": ["Si +0.31"], "dipole_D": 1.37, "symmetry_number": 3}}, "reaction_enthalpy_at_298_K_kJ_mol": {"ωB97M-V": -17.5, "PW6B95-D3(BJ)": -24.2, "PBE0-D3(BJ)": -19.9, "r²SCAN-D4": -20.8, "CCSD(T)": -13.3, "range": "10.9 kJ/mol, 57% of their mean size", "signs": "agree"}, "of_which_zero_point_kJ_mol": 8.1, "reaction_entropy_at_298_K_J_mol_K": 24.2, "ωB97M-V_reaction_free_energy_at_1_bar_kJ_mol": {"100 °C": -26.7, "200 °C": -29.3, "300 °C": -31.9, "400 °C": -34.5}, "paths": [{"whole_spin": "doublet", "tries": 192, "path": "The lowest found. A lower one may exist.", "stages": [{"saddle_between": "the reactants' complex and the products' complex, by descents in DFT", "imaginary_mode_cm-1": "258i", "enthalpy_over_the_free_reactants_at_298_K_kJ_mol": {"ωB97M-V": 35.0, "PW6B95-D3(BJ)": 18.1, "PBE0-D3(BJ)": 15.4, "r²SCAN-D4": 13.4, "CCSD(T)": 38.1, "range": "24.7 kJ/mol, 103% of their mean size", "signs": "agree"}, "of_which_zero_point_kJ_mol": 3.9, "entropy_at_298_K_J_mol_K": -122.3, "parting": ["Si–Br 2.40 Å, order 0.87"], "forming": ["Si–Br 2.57 Å, order 0.56"], "charge_on_the_first_reactants_atoms_e": -0.08, "spin_on_them": 0.51, "structure_Å": "Br 0.00 0.00 0.00; Si 0.85 2.19 0.49; Br -0.76 3.45 1.28; Br 2.45 2.03 1.98; Br 1.65 3.10 -1.34; Si -0.89 -2.35 -0.51; H -2.21 -2.20 -1.15; H 0.09 -3.01 -1.41; H -1.00 -3.07 0.79"}]}], "rates": {"°C": [100, 200, 300, 400], "log10_rate_constant_cm3_per_molecule_and_s": {"ωB97M-V": [-17.8, -16.8, -16.0, -15.5], "PW6B95-D3(BJ)": [-15.5, -14.9, -14.5, -14.2], "PBE0-D3(BJ)": [-15.1, -14.6, -14.3, -14.0], "r²SCAN-D4": [-14.8, -14.4, -14.1, -13.8], "CCSD(T)": [-18.3, -17.1, -16.3, -15.8], "range": [3.5, 2.7, 2.2, 2.0]}, "ωB97M-V_log10_chance_per_collision": [-8.4, -7.4, -6.7, -6.3], "ωB97M-V_limited_at_300_°C_by": "a saddle", "ωB97M-V_tunnelling_factor_at_the_highest_saddle": [1.0, 1.0, 1.0, 1.0]}, "run_times": ["search over shapes, conformers and spins, with the learned potential OrbMol-v2, 4 runs (4 to 5 atoms): 12 to 17 s each on 4 vCPUs (AMD EPYC).", "ωB97X-D3(BJ) relaxations and vibrations, and single points in four functionals, in PySCF, 2 runs (4 to 5 atoms): 282 to 312 s each on 8 vCPUs (AMD EPYC).", "ωB97X-D3(BJ) relaxations and vibrations, and single points in four functionals, in PySCF, 2 runs (4 to 5 atoms): 22 to 60 s each on 4 vCPUs (AMD EPYC).", "search for a reaction's path, with the learned potential OrbMol-v2, 2 runs (9 atoms): 108 to 285 s each on 16 vCPUs (AMD EPYC).", "ωB97X-D3(BJ) saddle search and vibrations, and single points in four functionals, in PySCF (9 atoms): 3,325 s on 8 vCPUs (AMD EPYC).", "CCSD(T) in a triple-zeta basis, and MP2 in that and a quadruple-zeta one, in PySCF (9 atoms): 8,326 s on 32 vCPUs (AMD EPYC).", "CCSD(T) in a triple-zeta basis, and MP2 in that and a quadruple-zeta one, in PySCF, 2 runs (4 to 5 atoms): 351 to 752 s each on 16 vCPUs (AMD EPYC).", "CCSD(T) in a triple-zeta basis, and MP2 in that and a quadruple-zeta one, in PySCF, 2 runs (4 to 5 atoms): 16 to 31 s each on 4 vCPUs (AMD EPYC)."]}